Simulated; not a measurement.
{"material": "C2/m CuAl(11-2) on P2₁/c SrBiO₃(10-1)", "family": "metals on semiconductors and insulators", "design": {"substrate": "SrBiO3", "film": "CuAl", "fit": 1}, "method": "One abrupt interface between two stoichiometric slabs in vacuum, at 0 K, with the film strained to the substrate. Indices are on the axes of each space group's standard setting. Each crystal was relaxed beforehand in r²SCAN+rVV10 in VASP. The learned potential PET-MAD ranked its faces and endings, and with D3 chose the arrangement, and but for magnetic metals and some other magnets set the film's thinning and inner displacements and each slab's far face, which DFT holds as they are. r²SCAN+rVV10 in our DFT code (PAW, 480 eV, dipole correction) relaxed up to 6 Å on each side of the interface, and the same atoms of each slab alone, for up to three pairs of endings. The values are those of the pair with the highest work of separation less the cost of its two cuts, which is the potential's less what the bare slabs gain in DFT. Band edges are those of the unstrained bulk crystals in HSE06, plus any spin–orbit shift from r²SCAN in VASP, lined up by the atoms' potentials in each slab's middle, and followed to the interface along any field there.", "check_against_measurements": {"summary": "The barriers were compared with published measurements on 249 pairs, whatever face was measured and with a pair's two barriers related by its measured gap, and were 0.45 eV off for electrons and 0.53 for holes (root mean square), with the largest misses on wide gaps. Their differences between two substrates under one metal beat predicting none, though for electrons only narrowly without the gaps of over 5 eV, but those between two metals on one substrate didn't: they were 0.44 eV off against 0.38, though 70% of those measured at 0.2 eV or more had the right sign. The works were compared with those of 62 pairs, mostly from liquid drops on ceramics or glass and then raised by 28% (the median by which the solid metals' calculated surface energies exceed their liquids' measured surface tensions), and were 0.76 J/m² too high on average, most of all on nitrides, SiC and diamond, and their differences were worse than predicting none (1.04 against 0.54 J/m²). The dipole is unchecked. Where two metals' barriers were calculated to differ by 0.65 eV or more, the measured difference was typically a third of that, so a ranking of metals is the calculation's, and may not hold in real contacts. The 25 electron barriers that were calculated at 0.6 eV or less, with 1.5 eV or more for holes, were 0.5 eV too low on average. About a fifth of the library was added after this comparison: most of its magnets, ordered alloys and semimetals, every crystal of over 24 atoms, and those with Pr, Nd or a noble gas. Eleven electron barriers with those metals, seven of them Cr's, were then 0.77 eV off, or 0.43 without Cr on BN, which was 2.2 eV too low. Three more were stopped unfinished.", "properties": {"electron barrier": {"bar": "missed, with an error in a change of substrate of 0.63 eV, against a bar of 0.40 and 1.31 for predicting no change", "least_change_taken_as_resolved": "0.65 eV"}, "hole barrier": {"bar": "missed, with an error in a change of substrate of 0.80 eV, against a bar of 0.40 and 1.71 for predicting no change", "least_change_taken_as_resolved": "0.8 eV"}}, "failed": {"a barrier's change between two metals on one substrate": "an error of 0.44 eV, against a bar of 0.40 and 0.38 for predicting no change", "work of separation": "an error in a change of 1.04 J/m², against a bar of 0.45 and 0.54 for predicting no change"}}, "known_limit": "Against measurements of liquid metals on crystals with a gap, this method's works of separation did worse than predicting no change. They are those of ideal, clean faces, and can be many times the measured ones, above all on diamond, SiC and nitrides.", "warnings": ["Spin–orbit coupling may close or invert SrBiO₃'s gap, which these edges don't allow for, so they may be out by a few tenths of an eV.", "Nothing tests how far the two crystals would react in time, or whether this interface could be grown. Other faces, endings or oxygen contents can give very different values."], "caution": "Some of these results are doubtful; see the notes after them.", "substrate": {"formula": "SrBiO3", "space_group": "P2_1/c", "lattice_lengths_A": [5.937, 6.121, 10.35], "face": "(10-1)", "cells_in_the_ending": 1, "outer_planes_before_relaxing": "O₂, O at 0.6 Å, Sr₂Bi₂ at 1.3 Å, O at 1.9 Å", "on_the_relaxed_bare_face": "each element's outermost atom lies at a depth of 0.0 Å for O, 0.6 Å for Sr and 0.7 Å for Bi", "hse06_gap_eV": 1.09, "r2scan_rvv10_gap_without_spin_orbit_coupling_eV": 0.68, "spin_orbit_coupling_included": true, "bare_ionisation_energy_eV": 4.84, "bare_electron_affinity_eV": 3.75}, "film": {"formula": "CuAl", "space_group": "C2/m", "lattice_lengths_A": [11.932, 4.062, 6.834], "face": "(11-2)", "cells_in_the_ending": 1, "outer_planes_before_relaxing": "CuAl, CuAl₂ at 0.6 Å, CuAl at 0.9 Å, CuAl at 1.4 Å", "on_the_relaxed_bare_face": "each element's outermost atom lies at a depth of 0.0 Å for Cu and 0.3 Å for Al", "note": "The lattice lengths are the unstrained crystal's, and the bare levels the strained film's.", "bare_work_function_eV": 4.41}, "fit": "1 cell of CuAl(11-2) on 1 of SrBiO₃(10-1), with [1-10] along [010], in 51.9 Å² and 130 atoms; the film is strained by −0.7% and −2.9% in the plane and +1.5% along its normal", "values": {"electron_barrier_eV": 0.18, "hole_barrier_eV": 0.91, "work_of_separation_J_per_m2": 2.96, "shortest_distance_across_A": 1.71, "interface_dipole_eV": 0.48}, "standard_errors": {}, "definitions": {"electron_barrier_eV": "The substrate's conduction edge less the Fermi level.", "hole_barrier_eV": "The Fermi level less the substrate's valence edge.", "work_of_separation_J_per_m2": "The energy to part the interface into two relaxed slabs, with the film still strained.", "shortest_distance_across_A": "The shortest distance between an atom of the substrate and one of the film.", "interface_dipole_eV": "How far joining raises the film's levels against the substrate's, from where a common vacuum level puts them."}, "search": ["the learned potential PET-MAD, with D3's dispersion, relaxed 120 placings of 6 pairs of endings, and has a work of separation of 3.05 J/m² for this one", "SrBiO₃ ends, before relaxing and in one cell of its face, in O₂, O at 0.6 Å, Sr₂Bi₂ at 1.3 Å, O at 1.9 Å", "CuAl ends, before relaxing and in one cell of its face, in CuAl, CuAl₂ at 0.6 Å, CuAl at 0.9 Å, CuAl at 1.4 Å"], "other_endings": ["in the same DFT with SrBiO₃ ending in O, O at 0.6 Å, O at 1.2 Å, Sr₂Bi₂ at 1.9 Å (the cut goes through a plane of O₂, and leaves it partly filled, with O), which ranks 0.18 J/m² behind: electron barrier 0.27 eV, hole barrier 0.82 eV, dipole +0.05 eV and work of separation 2.78 J/m², with a bare ionisation energy of 5.17 eV for SrBiO₃ and Al–O nearest across (its joined cell's furthest atom, of O, moved 1.42 Å; less sure, for a rearranged joined cell)", "in the same DFT with CuAl ending in Cu, CuAl at 0.6 Å, CuAl₂ at 1.1 Å, CuAl at 1.5 Å, which ranks 0.19 J/m² behind: electron barrier −0.19 eV, hole barrier 1.28 eV, dipole +0.82 eV and work of separation 2.77 J/m², with a bare work function of 4.38 eV for CuAl and Al–O nearest across (its joined cell's furthest atom, of O, moved 1.88 Å; less sure, for charge in r²SCAN's own bands, a negative barrier, a rearranged joined cell and the start of a reaction or of mixing)"], "bonding": "shortest distance across 1.71 Å (Al–O, the film's atom first); contacts within 1.17 times their covalent radii and 0.7 Å of both atoms' shortest: Al–O 7.7 per nm² at 1.71–1.82 Å, Cu–O 5.8 per nm² at 1.93–2.21 Å", "structure": {"cell_A": [[6.121, 0.0, 0.0], [0.0, 8.479, 0.0], [0.0, 0.0, 50.4]], "symbols": "O O O Sr Bi Bi Sr O O O O O O Sr Bi Bi Sr O O O O O O Sr Bi Bi Sr O O O O O O Sr Bi Bi Sr O O O O O O Sr Bi Bi Sr O O O O O O Sr Bi Bi Sr O O O O O O Sr Bi Bi Sr O O O O O O Sr Bi Bi Sr O O O Cu Cu Al Al Cu Al Cu Al Al Cu Cu Cu Al Al Cu Al Cu Al Al Cu Cu Cu Al Al Cu Al Cu Al Al Cu Cu Cu Al Al Cu Al Cu Al Al Cu Cu Cu Al Al Cu Al Cu Al Al Cu", "substrate_atoms": 80, "positions_from_the_learned_potential_A": [[0.7, 8.38, 6.98], [0.89, 4.29, 7.14], [3.13, 2.19, 7.31], [5.74, 6.35, 7.83], [2.75, 4.16, 7.97], [2.61, 0.01, 7.69], [5.75, 2.08, 7.53], [3.15, 6.23, 8.05], [4.71, 3.96, 8.9], [4.91, 0.44, 9.18], [2.04, 3.9, 9.87], [1.91, 0.31, 9.71], [0.26, 6.44, 10.19], [3.41, 2.02, 10.73], [0.01, 8.47, 10.77], [6.11, 4.21, 10.79], [2.78, 6.35, 10.82], [5.94, 2.01, 11.41], [4.36, 7.99, 11.89], [4.23, 4.68, 12.04], [1.17, 8.04, 12.5], [1.3, 4.73, 12.65], [2.8, 2.22, 13.14], [5.81, 6.37, 13.68], [3.06, 4.24, 13.75], [3.06, 8.48, 13.75], [0.31, 2.11, 13.83], [3.32, 6.26, 14.37], [4.82, 3.75, 14.86], [4.95, 0.44, 15.0], [1.89, 3.8, 15.47], [1.76, 0.49, 15.62], [0.26, 6.46, 16.1], [3.37, 2.13, 16.64], [0.0, 8.48, 16.72], [0.0, 4.24, 16.72], [2.75, 6.35, 16.8], [5.87, 2.02, 17.34], [4.36, 7.99, 17.83], [4.23, 4.68, 17.97], [1.17, 8.04, 18.44], [1.3, 4.73, 18.58], [2.8, 2.22, 19.07], [5.81, 6.37, 19.61], [3.06, 4.24, 19.69], [3.06, 8.48, 19.69], [0.31, 2.11, 19.77], [3.32, 6.26, 20.31], [4.82, 3.75, 20.8], [4.95, 0.44, 20.94], [1.89, 3.8, 21.41], [1.76, 0.49, 21.55], [0.26, 6.46, 22.04], [3.37, 2.13, 22.58], [0.0, 8.48, 22.66], [0.0, 4.24, 22.66], [2.75, 6.35, 22.74], [5.87, 2.02, 23.28], [4.36, 7.99, 23.76], [4.23, 4.68, 23.91], [1.17, 8.04, 24.38], [1.23, 4.73, 24.62], [2.73, 2.13, 24.95], [5.82, 6.39, 25.57], [3.05, 4.3, 25.65], [3.04, 0.04, 25.53], [0.29, 2.14, 25.68], [3.45, 6.38, 26.27], [5.35, 3.66, 27.36], [4.94, 0.5, 27.09], [2.12, 4.23, 28.3], [1.68, 0.68, 27.49], [0.33, 6.54, 28.12], [3.44, 2.22, 28.29], [0.08, 0.1, 28.68], [0.2, 4.52, 28.98], [2.96, 6.61, 28.58], [4.23, 2.73, 30.6], [3.5, 0.13, 29.99], [4.17, 5.62, 30.44], [2.51, 8.32, 43.42], [0.55, 7.0, 43.01], [1.16, 4.6, 42.74], [0.49, 0.99, 42.83], [5.37, 3.14, 42.52], [4.82, 5.6, 42.62], [4.58, 8.04, 42.23], [3.37, 1.74, 42.25], [2.5, 6.64, 41.66], [3.28, 4.14, 41.63], [1.32, 2.7, 41.16], [5.44, 1.38, 40.6], [0.06, 7.33, 40.52], [5.46, 3.86, 40.16], [4.13, 5.96, 40.01], [3.69, 8.46, 39.9], [3.3, 2.44, 39.69], [1.97, 4.56, 39.59], [1.22, 1.06, 39.18], [2.0, 7.04, 39.1], [0.01, 5.65, 38.57], [4.16, 4.26, 38.05], [4.92, 1.75, 38.02], [4.16, 6.74, 37.62], [2.85, 0.38, 37.49], [2.43, 2.86, 37.32], [2.02, 5.33, 37.16], [0.71, 7.45, 37.03], [6.04, 3.95, 36.63], [0.71, 1.45, 36.6], [4.85, 0.06, 36.05], [2.88, 7.14, 35.52], [3.66, 4.68, 35.44], [2.89, 1.14, 35.07], [1.55, 3.28, 35.0], [1.13, 5.73, 34.75], [0.75, 8.23, 34.65], [5.55, 1.88, 34.49], [4.79, 6.85, 34.02], [5.5, 4.36, 33.87], [3.54, 2.98, 33.55], [1.68, 1.53, 32.98], [2.39, 7.53, 32.96], [1.52, 4.0, 32.57], [0.41, 6.16, 32.37], [0.0, 0.08, 32.23], [5.72, 2.49, 32.13], [3.98, 4.28, 31.49], [3.6, 1.19, 31.37], [4.32, 7.21, 31.52]], "relaxed_positions_A": [[0.7, 8.38, 6.98], [0.89, 4.29, 7.14], [3.13, 2.19, 7.31], [5.74, 6.35, 7.83], [2.75, 4.16, 7.97], [2.61, 0.01, 7.69], [5.75, 2.08, 7.53], [3.15, 6.23, 8.05], [4.71, 3.96, 8.9], [4.91, 0.44, 9.18], [2.04, 3.9, 9.87], [1.91, 0.31, 9.71], [0.26, 6.44, 10.19], [3.41, 2.02, 10.73], [0.01, 8.47, 10.77], [6.11, 4.21, 10.79], [2.78, 6.35, 10.82], [5.94, 2.01, 11.41], [4.36, 7.99, 11.89], [4.23, 4.68, 12.04], [1.17, 8.04, 12.5], [1.3, 4.73, 12.65], [2.8, 2.22, 13.14], [5.81, 6.37, 13.68], [3.06, 4.24, 13.75], [3.06, 8.48, 13.75], [0.31, 2.11, 13.83], [3.32, 6.26, 14.37], [4.82, 3.75, 14.86], [4.95, 0.44, 15.0], [1.89, 3.8, 15.47], [1.76, 0.49, 15.62], [0.26, 6.46, 16.1], [3.37, 2.13, 16.64], [0.0, 8.48, 16.72], [0.0, 4.24, 16.72], [2.75, 6.35, 16.8], [5.87, 2.02, 17.34], [4.36, 7.99, 17.83], [4.23, 4.68, 17.97], [1.17, 8.04, 18.44], [1.3, 4.73, 18.58], [2.8, 2.22, 19.07], [5.81, 6.37, 19.61], [3.06, 4.24, 19.69], [3.06, 8.48, 19.69], [0.31, 2.11, 19.77], [3.32, 6.26, 20.31], [4.82, 3.75, 20.8], [4.95, 0.44, 20.94], [1.89, 3.8, 21.41], [1.76, 0.49, 21.55], [0.26, 6.46, 22.04], [3.37, 2.13, 22.58], [0.0, 8.48, 22.66], [0.0, 4.24, 22.66], [2.75, 6.35, 22.74], [5.87, 2.02, 23.28], [4.36, 7.99, 23.76], [4.23, 4.68, 23.91], [1.17, 8.04, 24.38], [1.23, 4.73, 24.62], [2.73, 2.11, 24.92], [5.82, 6.4, 25.59], [3.05, 4.29, 25.65], [3.03, 0.04, 25.53], [0.29, 2.15, 25.67], [3.46, 6.35, 26.26], [5.36, 3.68, 27.36], [4.93, 0.52, 27.06], [2.11, 4.25, 28.3], [1.68, 0.71, 27.47], [0.33, 6.57, 28.12], [3.45, 2.23, 28.3], [0.07, 0.13, 28.67], [0.19, 4.54, 28.98], [2.97, 6.61, 28.57], [4.23, 2.74, 30.62], [3.56, 0.14, 29.98], [4.16, 5.61, 30.44], [2.51, 8.33, 43.47], [0.55, 7.01, 43.06], [1.15, 4.61, 42.79], [0.49, 1.0, 42.88], [5.37, 3.15, 42.57], [4.82, 5.61, 42.67], [4.58, 8.05, 42.28], [3.37, 1.75, 42.3], [2.5, 6.65, 41.71], [3.28, 4.15, 41.68], [1.32, 2.71, 41.21], [5.44, 1.39, 40.65], [0.06, 7.34, 40.57], [5.46, 3.87, 40.21], [4.13, 5.97, 40.06], [3.69, 8.47, 39.95], [3.3, 2.45, 39.74], [1.97, 4.57, 39.64], [1.22, 1.07, 39.23], [2.0, 7.05, 39.15], [0.01, 5.66, 38.62], [4.16, 4.27, 38.1], [4.92, 1.76, 38.07], [4.16, 6.75, 37.67], [2.85, 0.39, 37.53], [2.43, 2.87, 37.37], [2.01, 5.34, 37.21], [0.7, 7.46, 37.07], [6.04, 3.96, 36.65], [0.7, 1.45, 36.64], [4.85, 0.06, 36.08], [2.88, 7.14, 35.53], [3.65, 4.67, 35.46], [2.89, 1.14, 35.1], [1.55, 3.25, 35.01], [1.13, 5.73, 34.76], [0.74, 8.23, 34.69], [5.55, 1.85, 34.48], [4.79, 6.85, 34.03], [5.51, 4.35, 33.89], [3.56, 2.97, 33.58], [1.72, 1.52, 32.96], [2.39, 7.5, 32.94], [1.54, 4.01, 32.58], [0.39, 6.14, 32.38], [0.03, 0.08, 32.22], [5.74, 2.5, 32.14], [3.99, 4.28, 31.51], [3.62, 1.2, 31.37], [4.36, 7.21, 31.49]], "largest_force_eV_per_A": 0.018}, "notes_on_the_results": {"warnings": ["The joined cell has rearranged, moving an atom of O in SrBiO₃ by 2.3 Å, and another search could end elsewhere.", "The crystals have begun to react or mix, and the values include that. These atoms have lost at least half of their shortest bonds to their own crystal, and are bonded to the other: 2 O of SrBiO₃ (from Bi to Al)."]}, "run_times": ["structure search with the learned potential PET-MAD and D3 (130 atoms): 1,141 s on 16 vCPUs (AMD EPYC).", "r²SCAN+rVV10 potentials and edges of a bulk crystal in our DFT code (20 atoms): 9 s on 16 vCPUs (AMD EPYC).", "HSE06 band edges of a bulk crystal in our DFT code (20 atoms): 9 s on 60 vCPUs (AMD EPYC).", "r²SCAN+rVV10 relaxation of a slab in our DFT code, 7 runs (50 to 130 atoms): 70 to 431 s each on 16 vCPUs (AMD EPYC).", "r²SCAN+rVV10 single point of a slab in our DFT code, 7 runs (50 to 130 atoms): 46 to 432 s each on 16 vCPUs (AMD EPYC, Intel Xeon)."]}